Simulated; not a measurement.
{"formula": "Ca2AgGeSi2", "space_group": "Fmmm", "property": "orbital make-up of the electronic states", "method": {"name": "r²SCAN, with Löwdin's projections of the states", "program": "our DFT code", "known_error": "In our tests on 61 crystals, our DFT code and VASP agreed within 0.05 eV on a centre and 1 point on a share nine times in ten, but another choice of orbitals often changes a share by 10 to 60% of itself, and typically moves a centre by 0.1 eV, or by 0.3 for an early metal's d and 0.7 for a metal's p."}, "notes": ["Our DFT code projects the states on free atoms' orbitals, made orthogonal by Löwdin's method, and our own script averages over energy, so counts and shares are approximate.", "A shell's centre is the mean energy of the middle 80% of its filled states, over all its element's atoms, and its marks are the means around their 10% and 90% points. Its count includes its share of the bonds, so a formally empty shell has one too.", "Energies are from the Fermi level, and states are counted down to −12 eV, or −17 for Ge 4s, Ge 4p and Si 3p. A shell may have gaps between its marks, so its centre is a mean and needn't be a level. Weight in a distant band can pull a mark far out, and the centre too.", "Densities of states are of both spins, and are converged to about 5%, except beside narrow peaks and in dips. Those at the Fermi level are averaged over about 0.1 eV, so beside a steep edge they take in its tail.", "The rest of the states lies in shells that aren't named, such as most elements' outer s, or in no orbital, as between the atoms. Most metals' empty p shells aren't projected on, so their neighbours' counts and shares take in part of that weight.", "The empty d shell of Ca is projected on for the shares, and not for the counts.", "The d shell of Ca is wide enough to take in part of the neighbours' states, so its weight at the Fermi level can be too high."], "structure": {"cell": {"a": 8.377, "b": 8.659, "c": 14.475}, "sites": [["Ca", "8f", 0.25, 0.25, 0.25], ["Ca", "8h", 0, 0.2462, 0], ["Ag", "8i", 0, 0, 0.3371], ["Ge", "8i", 0, 0, 0.1625], ["Si", "16n", 0.2533, 0, 0.42]], "relaxed_in": "r²SCAN", "starting_structure": "a guess, made by putting other elements into a known structure and scaling its cell"}, "values": {"filled_shells": {"Ag 4d": {"electrons_per_atom": 9.8, "centre_eV": -5.86, "lower_mark_eV": -6.7, "upper_mark_eV": -4.8}, "Ge 4s": {"electrons_per_atom": 1.4, "centre_eV": -9.26, "lower_mark_eV": -11.2, "upper_mark_eV": -3.9}, "Ge 4p": {"electrons_per_atom": 3.6, "centre_eV": -3.13, "lower_mark_eV": -7.1, "upper_mark_eV": -0.9}, "Si 3p": {"electrons_per_atom": 3.5, "centre_eV": -3.19, "lower_mark_eV": -7.5, "upper_mark_eV": -0.9}}, "states_at_the_fermi_level_per_eV_per_atom": 0.14, "mean_states_per_eV_per_atom_in_ranges_from_the_fermi_level": {"−1.5 to 0 eV": 0.31, "−0.3 to 0 eV": 0.14, "0 to 0.3 eV": 0.19, "0 to 1.5 eV": 0.32}, "shares_at_the_fermi_level_percent": {"Ca 3d": 39, "Si 3p": 34, "Ge 4p": 11, "Ag 4d": 2, "the rest": 14}, "states_at_the_fermi_level_per_eV_per_atom_of_its_element": {"Ca 3d": 0.16, "Ag 4d": 0.014, "Ge 4s": 0.003, "Ge 4p": 0.088, "Si 3p": 0.14}}, "ground_state": {"method": "r²SCAN", "program": "our DFT code", "energy_above_hull_meV_per_atom": 1, "magnetic_order": "none"}, "notes_on_the_results": {"notes": ["Within 1.5 eV of the Fermi level the density of states, per eV and atom and averaged over about 0.1 eV, is highest (0.51) at −1.00 eV. Within 1.5 eV of the Fermi level it is lowest (0.13) at −0.05 eV."]}, "run_times": {"this_property": ["Our DFT code, r²SCAN single point with density of states, 2 runs (12 atoms, 7×7×7 k-mesh, 12×12×12 k-mesh for the density of states): 34 s each on 16 vCPUs (AMD EPYC).", "Of these, the runs added for the analysis of the shells (methods run: r²SCAN) used 9.1 vCPU-minutes.", "Of these, the runs added for the analysis of the Fermi level (methods run: r²SCAN) used 9.1 vCPU-minutes.", "A calculation may also rest on runs that weren't added for it."]}}